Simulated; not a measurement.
{"material": "P-4m2 InGaAs₂(100) [zincblende (110)] on I-42d CdSnAs₂(110)", "family": "junctions of semiconductors and insulators", "design": {"substrate": "CdSnAs2", "film": "InGaAs2", "fit": 1}, "method": "One abrupt interface between two stoichiometric slabs in vacuum, at 0 K, with the film strained to the substrate. Indices are on the axes of each space group's standard setting. Each crystal was relaxed beforehand in r²SCAN+rVV10 in VASP. The learned potential PET-MAD ranked its faces and endings, and with D3 chose the arrangement, and but for magnetic metals and some other magnets set the film's thinning and inner displacements and each slab's far face, which DFT holds as they are. r²SCAN+rVV10 in our DFT code (PAW, 480 eV, dipole correction) relaxed up to 6 Å on each side of the interface, and the same atoms of each slab alone, for up to three pairs of endings. The values are those of the pair with the highest work of separation less the cost of its two cuts, which is the potential's less what the bare slabs gain in DFT. Band edges are those of the unstrained bulk crystals in HSE06, plus any spin–orbit shift from r²SCAN in VASP, lined up by the atoms' potentials in each slab's middle, and followed to the interface along any field there.", "check_against_measurements": {"summary": "The valence offsets were compared with published measurements on 103 pairs, whatever face was measured, and the conduction offsets on 40, many of them derived from measured gaps. They were 0.91 and 0.93 eV off (root mean square). Half of the valence offsets were within 0.38 eV, but 19 missed by over 1 eV, and the worst by 3.9 eV. Sorted afterwards, those with a face that is said to be made neutral by a partly filled plane, or with a warning of a field, did no better than predicting no change, and those with a gap of over 6 eV were about 1.2 eV off. The work and the dipole are unchecked. About a fifth of the library was added after this comparison: most of its magnets, ordered alloys and semimetals, every crystal of over 24 atoms, and those with Pr, Nd or a noble gas.", "properties": {"valence offset": {"bar": "missed, with a mean error in a change of 0.92 eV, against a bar of 0.35 and 1.76 for predicting no change", "least_change_taken_as_resolved": "0.95 eV"}, "conduction offset": {"bar": "missed, with a mean error in a change of 0.70 eV, against a bar of 0.35 and 1.42 for predicting no change", "least_change_taken_as_resolved": "0.95 eV"}}}, "known_limit": "Our DFT code often warns that a k-mesh, which is shifted off Γ, lacks the crystal's symmetry. For 107 bulk crystals with that warning, the HSE06 gaps were within 0.1 eV of VASP's. Its effect on the slabs is untested.", "warnings": ["Under this face, InGaAs₂'s ordered cell has planes with unlike shares of In and Ga, where a random alloy's are alike. So its bare levels and the values belong to this ordering and ending, and needn't be the alloy's.", "InGaAs₂ is a small ordered cell, which stands for a crystal whose mixed atoms are usually disordered. Its gap and band edges may differ from a random one's by a few tenths of an eV.", "Nothing tests how far the two crystals would react in time, or whether this interface could be grown. Other faces, endings or oxygen contents can give very different values."], "caution": "Some of these results are doubtful; see the notes after them.", "substrate": {"formula": "CdSnAs2", "space_group": "I-42d", "lattice_lengths_A": [6.121, 6.121, 11.989], "face": "(110)", "cells_in_the_ending": 1, "outer_planes_before_relaxing": "CdSnAs₂, CdSnAs₂ at 2.2 Å", "on_the_relaxed_bare_face": "each element's outermost atom lies at a depth of 0.0 Å for As, 0.9 Å for Cd and 0.9 Å for Sn", "hse06_gap_eV": 0.19, "r2scan_rvv10_gap_without_spin_orbit_coupling_eV": 0.05, "spin_orbit_coupling_included": true, "bare_ionisation_energy_eV": 5.1, "bare_electron_affinity_eV": 4.91}, "film": {"formula": "InGaAs2", "space_group": "P-4m2", "lattice_lengths_A": [4.129, 4.129, 5.929], "face": "(100)", "cells_in_the_ending": 1, "outer_planes_before_relaxing": "GaAs, InAs at 2.1 Å", "on_the_relaxed_bare_face": "each element's outermost atom lies at a depth of 0.0 Å for As, 0.7 Å for Ga and 2.2 Å for In", "note": "The lattice lengths are the unstrained crystal's, and the bare levels the strained film's.", "hse06_gap_eV": 0.56, "r2scan_rvv10_gap_without_spin_orbit_coupling_eV": 0.33, "spin_orbit_coupling_included": true, "bare_ionisation_energy_eV": 5.24, "bare_electron_affinity_eV": 4.68}, "fit": "2 cells of InGaAs₂(100) on 1 of CdSnAs₂(110), with [01-1] along [1-11], in 51.9 Å² and 92 atoms; the film is strained by +4.8% and +1.1% in the plane and −1.3% along its normal", "values": {"valence_offset_eV": -0.01, "conduction_offset_eV": 0.35, "work_of_separation_J_per_m2": 1.44, "shortest_distance_across_A": 2.43, "interface_dipole_eV": 0.13, "alignment": "between types I and II, as the two valence edges are nearly level"}, "standard_errors": {}, "definitions": {"valence_offset_eV": "The film's valence edge less the substrate's.", "conduction_offset_eV": "The film's conduction edge less the substrate's.", "work_of_separation_J_per_m2": "The energy to part the interface into two relaxed slabs, with the film still strained.", "shortest_distance_across_A": "The shortest distance between an atom of the substrate and one of the film.", "interface_dipole_eV": "How far joining raises the film's levels against the substrate's, from where a common vacuum level puts them."}, "search": ["the learned potential PET-MAD, with D3's dispersion, relaxed 48 placings of 2 pairs of endings, and has a work of separation of 1.44 J/m² for this one", "CdSnAs₂ ends, before relaxing and in one cell of its face, in CdSnAs₂, CdSnAs₂ at 2.2 Å", "InGaAs₂ ends, before relaxing and in one cell of its face, in GaAs, InAs at 2.1 Å", "InGaAs₂'s indices are on its ordered cell's axes, and its (100) is the (110) face of its parent zincblende"], "other_endings": ["in the same DFT with InGaAs₂ ending in InAs, GaAs at 2.1 Å, which ranks 0.07 J/m² behind: valence offset +0.01 eV, conduction offset +0.37 eV, dipole −0.09 eV and work of separation 1.37 J/m², with a bare ionisation energy of 5.01 eV for InGaAs₂ and In–As nearest across (its joined cell's furthest atom, of Cd, moved 0.09 Å)"], "bonding": "shortest distance across 2.43 Å (Ga–As, the film's atom first); contacts within 1.17 times their covalent radii and 0.7 Å of both atoms' shortest: Ga–As 3.9 per nm² at 2.43–2.50 Å, As–Cd 1.9 per nm² at 2.61 Å, As–Sn 1.9 per nm² at 2.64 Å", "structure": {"cell_A": [[7.394, 0.0, 0.0], [-2.326, 7.018, 0.0], [0.0, 0.0, 60.48]], "symbols": "As Cd Sn As As Cd Sn As As Cd Sn As As Cd Sn As As Cd Sn As As Cd Sn As As Cd Sn As As Cd Sn As As Cd Sn As As Cd Sn As As Cd Sn As In As Ga As In As Ga As In As Ga As In As Ga As In As Ga As In As Ga As In As Ga As In As Ga As In As Ga As In As Ga As In As Ga As In As Ga As", "substrate_atoms": 44, "positions_from_the_learned_potential_A": [[2.46, 6.3, 6.95], [2.22, 3.85, 7.8], [6.97, 0.18, 7.81], [-0.15, 2.71, 7.22], [-1.07, 6.18, 9.5], [1.46, 6.98, 9.34], [6.2, 3.55, 9.47], [3.75, 2.62, 9.54], [0.03, 2.66, 11.64], [7.38, 0.01, 11.68], [2.51, 3.5, 11.67], [2.56, 6.13, 11.64], [3.74, 2.62, 13.8], [-1.16, 3.51, 13.82], [1.37, 7.02, 13.82], [-1.1, 6.16, 13.84], [2.6, 6.16, 15.96], [2.53, 3.51, 15.98], [-2.33, 7.02, 15.98], [0.04, 2.62, 16.0], [-1.12, 6.13, 18.12], [1.37, 7.02, 18.14], [-1.16, 3.51, 18.14], [3.76, 2.65, 18.16], [0.06, 2.65, 20.29], [-2.33, 7.02, 20.31], [2.53, 3.51, 20.31], [2.57, 6.13, 20.33], [3.74, 2.62, 22.45], [-1.16, 3.51, 22.47], [1.37, 7.02, 22.47], [-1.1, 6.16, 22.49], [2.58, 6.15, 24.62], [2.52, 3.51, 24.61], [7.38, 0.0, 24.62], [0.03, 2.63, 24.67], [-1.11, 6.14, 26.75], [1.39, 7.0, 26.82], [6.19, 3.52, 26.82], [3.73, 2.63, 26.78], [0.05, 2.61, 28.99], [5.04, 6.94, 28.92], [2.56, 3.55, 28.94], [2.55, 6.16, 29.01], [2.2, 3.72, 52.91], [2.38, 6.27, 53.53], [1.4, 6.98, 51.38], [3.9, 2.5, 51.36], [2.54, 3.49, 49.28], [2.53, 6.17, 49.3], [1.4, 6.98, 47.26], [3.9, 2.51, 47.26], [2.54, 3.47, 45.22], [2.54, 6.14, 45.22], [1.4, 6.98, 43.18], [3.9, 2.51, 43.18], [2.54, 3.47, 41.15], [2.54, 6.14, 41.14], [1.4, 6.98, 39.11], [3.9, 2.51, 39.11], [2.54, 3.47, 37.07], [2.54, 6.14, 37.07], [1.39, 6.98, 35.05], [3.89, 2.5, 35.02], [2.53, 3.49, 32.99], [2.56, 6.16, 33.04], [1.36, 6.89, 31.01], [3.91, 2.48, 30.94], [7.06, 0.22, 52.91], [-0.16, 2.76, 53.53], [-1.14, 3.47, 51.38], [-0.96, 6.01, 51.36], [-2.32, 7.0, 49.28], [-0.01, 2.66, 49.3], [-1.14, 3.47, 47.26], [-0.96, 6.02, 47.26], [5.07, 6.98, 45.22], [0.01, 2.63, 45.22], [-1.14, 3.47, 43.18], [-0.96, 6.02, 43.18], [5.07, 6.98, 41.15], [0.01, 2.63, 41.14], [-1.14, 3.47, 39.11], [-0.96, 6.02, 39.11], [5.07, 6.98, 37.07], [0.01, 2.63, 37.07], [-1.14, 3.47, 35.04], [-0.97, 6.01, 35.04], [-2.3, 6.97, 32.98], [0.01, 2.62, 33.0], [-1.11, 3.55, 30.99], [-0.97, 6.03, 30.93]], "relaxed_positions_A": [[2.46, 6.3, 6.95], [2.22, 3.85, 7.8], [6.97, 0.18, 7.81], [-0.15, 2.71, 7.22], [-1.07, 6.18, 9.5], [1.46, 6.98, 9.34], [6.2, 3.55, 9.47], [3.75, 2.62, 9.54], [0.03, 2.66, 11.64], [7.38, 0.01, 11.68], [2.51, 3.5, 11.67], [2.56, 6.13, 11.64], [3.74, 2.62, 13.8], [-1.16, 3.51, 13.82], [1.37, 7.02, 13.82], [-1.1, 6.16, 13.84], [2.6, 6.16, 15.96], [2.53, 3.51, 15.98], [-2.33, 7.02, 15.98], [0.04, 2.62, 16.0], [-1.12, 6.13, 18.12], [1.37, 7.02, 18.14], [-1.16, 3.51, 18.14], [3.76, 2.65, 18.16], [0.06, 2.65, 20.29], [-2.33, 7.02, 20.31], [2.53, 3.51, 20.31], [2.57, 6.13, 20.33], [3.74, 2.62, 22.45], [-1.16, 3.51, 22.47], [1.37, 7.02, 22.47], [-1.1, 6.16, 22.49], [2.59, 6.16, 24.61], [2.52, 3.51, 24.62], [7.38, -0.0, 24.61], [0.02, 2.62, 24.68], [-1.11, 6.13, 26.73], [1.4, 6.99, 26.82], [6.2, 3.52, 26.82], [3.72, 2.63, 26.8], [0.05, 2.62, 28.99], [5.05, 6.94, 28.91], [2.56, 3.55, 28.94], [2.55, 6.16, 29.02], [2.2, 3.73, 52.92], [2.38, 6.27, 53.54], [1.4, 6.98, 51.39], [3.91, 2.5, 51.37], [2.54, 3.49, 49.29], [2.53, 6.17, 49.31], [1.4, 6.98, 47.26], [3.9, 2.51, 47.27], [2.54, 3.47, 45.23], [2.55, 6.14, 45.23], [1.4, 6.98, 43.19], [3.9, 2.51, 43.19], [2.54, 3.47, 41.15], [2.55, 6.14, 41.15], [1.4, 6.98, 39.12], [3.9, 2.51, 39.12], [2.54, 3.47, 37.08], [2.55, 6.14, 37.08], [1.39, 6.97, 35.06], [3.89, 2.5, 35.03], [2.54, 3.48, 32.99], [2.55, 6.16, 33.05], [1.37, 6.89, 31.02], [3.91, 2.48, 30.94], [7.06, 0.22, 52.92], [-0.15, 2.76, 53.54], [-1.13, 3.48, 51.39], [-0.95, 6.01, 51.37], [-2.32, 7.0, 49.29], [-0.0, 2.66, 49.31], [-1.13, 3.48, 47.26], [-0.96, 6.02, 47.27], [5.08, 6.98, 45.23], [0.01, 2.63, 45.23], [-1.13, 3.48, 43.19], [-0.96, 6.02, 43.19], [5.08, 6.98, 41.15], [0.01, 2.63, 41.15], [-1.13, 3.48, 39.12], [-0.96, 6.02, 39.12], [5.08, 6.98, 37.08], [0.01, 2.63, 37.08], [-1.13, 3.47, 35.04], [-0.96, 6.01, 35.05], [-2.29, 6.96, 32.98], [0.0, 2.62, 33.01], [-1.11, 3.55, 31.0], [-0.97, 6.03, 30.93]], "largest_force_eV_per_A": 0.011}, "notes_on_the_results": {"warnings": ["r²SCAN inverts CdSnAs₂'s bands, at least with spin–orbit coupling, so its shifts are those of its p and s levels at Γ, which were told apart once beforehand. Its edges are less sure for that."]}, "run_times": ["structure search with the learned potential PET-MAD and D3 (92 atoms): 240 s on 16 vCPUs (AMD EPYC).", "r²SCAN+rVV10 potentials and edges of a bulk crystal in our DFT code, 2 runs (4 to 8 atoms): 6 to 7 s each on 16 vCPUs (AMD EPYC).", "HSE06 band edges of a bulk crystal in our DFT code, 2 runs (4 to 8 atoms): 7 to 13 s each on 16 vCPUs (AMD EPYC).", "r²SCAN+rVV10 relaxation of a slab in our DFT code, 5 runs (44 to 92 atoms): 30 to 199 s each on 16 vCPUs (AMD EPYC, Intel Xeon).", "r²SCAN+rVV10 single point of a slab in our DFT code, 5 runs (44 to 92 atoms): 43 to 134 s each on 16 vCPUs (AMD EPYC, Intel Xeon)."]}